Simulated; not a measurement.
{"title": "Ordered monolayers of R–PO(OH)₂ (R = butyl) on bare TiC(100)", "method": "Plane-wave PAW DFT in VASP 6.6.1, at 0 K with no vibrations. rev-vdW-DF2 relaxed the structures, and r²SCAN+rVV10, optB88-vdW and BEEF-vdW are single points on those. The three vdW-DFs use VASP's recommended PAW datasets at 500 eV, and r²SCAN+rVV10 harder ones at 600 eV. The single points have real-space projectors, a dipole correction and on a metal a finer mesh of k-points than the relaxations. Smearing is Gaussian, of 0.15 eV on a metal and otherwise 0.03, and energies are extrapolated to none. At each density, rigid molecules with extended chains were packed from random starts, the learned potential PET-MAD-S with D3 relaxed and varied the best of those, and DFT relaxed the lowest few. The free molecule is the lowest of up to four conformers, with its chain extended. A second search on the potential began from the lowest arrangements of the heads and their protons that it had found with ethyl tails.", "known_errors": "This kind of calculation missed our marks against measured monolayers, each of which was compared at its measured density, or else at the one with the lowest energy per molecule. For 33 layers the change of work function was off by 0.5 to 0.6 eV (69 to 87%, by the functional), mostly too negative, which is about as poor as guessing one value. Only 8 of those were measured from a clean face, and there rev-vdW-DF2 was off by 0.4 eV (56%). The tilts of 22 were off by 23° (109%), mostly too large. The thicknesses of 13 were off by 18%, and the densities of 18 by 19%, both mostly too small. The energies are unchecked. A second, harder search of 55 random layers found a packing over 0.1 eV lower for 3 of them, by up to 0.3 eV (16%). It moved their changes of work function, which depend strongly on the packing, by about 0.14 eV (12%) on average, and by up to 1.6 eV. Finer k-points moved 16 layers' energies by at most 0.02 eV (0.3% on average). The layer is a perfect crystal with at most three molecules in its cell, on a flat face. So small a cell can space the heads unevenly, which overstates a layer's crowding. A real layer has disordered chains, domains and pinholes, and may rebuild the face, as thiolates do on Cu, Ag and Au by binding adatoms. The search started from the stated form of the head, with acidic protons free to move, so another form may be lower. No barrier to forming the layer, or to its falling apart, was calculated. The energies leave out the entropy that a gas loses on binding, and any solvent, so they don't by themselves say which density forms. ", "face": {"name": "bare TiC(100)", "made": "The slab was cut from the bulk crystal, with 4 atomic layers. The lowest 2 are held at the bulk's places. It keeps the lattice constants of r²SCAN+rVV10, and was relaxed again in each layer's own cell.", "known_error": "This slab is thin: with four more planes, two layers' changes of work function moved by 0.10 and 0.06 eV (5 and 19%), and the energy moved by at most 0.05 eV (4%)."}, "molecule": {"formula": "C₄H₁₁O₃P", "smiles": "OP(=O)(O)CCCC", "R": "butyl"}, "equation": "R–PO(OH)₂ → RPO₃H* + ½ H₂", "notation": "* marks what is on the face, and a negative energy is downhill from the clean face and the gas. A tilt is from the face's normal, and the thickness runs from the clean face's highest atom to each molecule's highest, both other than H, and is averaged over the cell's molecules. The change of work function is that of the vacuum level over the face, against that under the slab.", "layers": [{"molecules_per_nm²": 4.29, "area_per_molecule_Å²": 23.3, "molecules_in_the_cell": 2, "k_points": "4×10", "energy_of_the_equation_per_molecule_eV": {"rev-vdW-DF2": -2.03, "r²SCAN+rVV10": -2.17, "optB88-vdW": -2.36, "BEEF-vdW": -1.54}, "energy_per_area_in_rev-vdW-DF2_eV_per_nm²": -8.7, "change_of_work_function_eV": {"rev-vdW-DF2": -0.22, "r²SCAN+rVV10": -0.17, "optB88-vdW": -0.2, "BEEF-vdW": -0.07}, "work_function_of_the_clean_slab_eV": {"rev-vdW-DF2": 4.69, "r²SCAN+rVV10": 4.55, "optB88-vdW": 4.7, "BEEF-vdW": 4.65}, "tilt_of_each_tail_degrees": [48, 33], "thickness_Å": 7.2, "gauche_bonds_within_the_cell's_tails": 0, "each_molecule's_bonds_to_the_face_Å": ["O–Ti 2.01, O–Ti 2.12", "O–Ti 2.04, O–Ti 2.06"], "packings_relaxed_with_the_potential": 236, "DFT's_other_packings_above_it_eV_per_molecule": [0.02, 0.11, 0.12]}, {"molecules_per_nm²": 3.57, "area_per_molecule_Å²": 28.0, "molecules_in_the_cell": 1, "k_points": "6×10", "energy_of_the_equation_per_molecule_eV": {"rev-vdW-DF2": -2.06, "r²SCAN+rVV10": -2.19, "optB88-vdW": -2.38, "BEEF-vdW": -1.57}, "energy_per_area_in_rev-vdW-DF2_eV_per_nm²": -7.4, "change_of_work_function_eV": {"rev-vdW-DF2": -0.18, "r²SCAN+rVV10": -0.14, "optB88-vdW": -0.16, "BEEF-vdW": -0.05}, "work_function_of_the_clean_slab_eV": {"rev-vdW-DF2": 4.68, "r²SCAN+rVV10": 4.57, "optB88-vdW": 4.7, "BEEF-vdW": 4.65}, "tilt_of_each_tail_degrees": [63], "thickness_Å": 5.9, "gauche_bonds_within_the_cell's_tails": 0, "each_molecule's_bonds_to_the_face_Å": ["O–Ti 2.04, O–Ti 2.07"], "packings_relaxed_with_the_potential": 231, "DFT's_other_packings_above_it_eV_per_molecule": [0.03, 0.11]}, {"molecules_per_nm²": 3.06, "area_per_molecule_Å²": 32.7, "molecules_in_the_cell": 2, "k_points": "4×6", "energy_of_the_equation_per_molecule_eV": {"rev-vdW-DF2": -2.02, "r²SCAN+rVV10": -2.17, "optB88-vdW": -2.34, "BEEF-vdW": -1.59}, "energy_per_area_in_rev-vdW-DF2_eV_per_nm²": -6.2, "change_of_work_function_eV": {"rev-vdW-DF2": -0.14, "r²SCAN+rVV10": -0.1, "optB88-vdW": -0.12, "BEEF-vdW": -0.02}, "work_function_of_the_clean_slab_eV": {"rev-vdW-DF2": 4.69, "r²SCAN+rVV10": 4.55, "optB88-vdW": 4.7, "BEEF-vdW": 4.65}, "tilt_of_each_tail_degrees": [67, 73], "thickness_Å": 5.7, "gauche_bonds_within_the_cell's_tails": 0, "each_molecule's_bonds_to_the_face_Å": ["O–Ti 2.01, O–Ti 2.11", "O–Ti 2.03, O–Ti 2.11"], "packings_relaxed_with_the_potential": 239, "DFT's_other_packings_above_it_eV_per_molecule": [0.08, 0.12, 0.14]}], "between_the_densities": {"molecules_per_nm²_with_the_lowest_energy_per_molecule": {"rev-vdW-DF2": 3.57, "r²SCAN+rVV10": 3.57, "optB88-vdW": 3.57, "BEEF-vdW": 3.06}, "one_density_is_within_0.05_eV_of_the_lowest_in_every_method": true, "energy_of_each_added_molecule_eV": {"from 3.06 to 3.57 per nm²": {"rev-vdW-DF2": -2.3, "r²SCAN+rVV10": -2.3, "optB88-vdW": -2.6, "BEEF-vdW": -1.4}, "from 3.57 to 4.29 per nm²": {"rev-vdW-DF2": -1.9, "r²SCAN+rVV10": -2.1, "optB88-vdW": -2.3, "BEEF-vdW": -1.4}}, "note": "An added molecule's energy is a small difference between two layers, which magnifies their errors several times."}, "structure_of_one_layer": {"molecules_per_nm²": 4.29, "cell_Å": [[-0.0, 11.016, 0.0], [-4.237, -0.847, 0.0], [0.0, 0.0, 36.0]], "atoms_Å": ["Ti -0.42 2.12 1.00 held", "C -2.54 1.69 1.00 held", "Ti -2.54 1.69 3.16 held", "C -0.42 2.12 3.16 held", "Ti -0.43 2.14 5.32", "C -2.54 1.71 5.30", "Ti -2.54 1.67 7.54", "C -2.99 3.84 7.47", "Ti -2.97 3.81 1.00 held", "C -0.85 4.24 1.00 held", "Ti -0.85 4.24 3.16 held", "C -2.97 3.81 3.16 held", "Ti -2.96 3.81 5.35", "C -0.85 4.23 5.32", "Ti -0.84 4.25 7.56", "C -1.25 6.33 7.46", "Ti -3.81 8.05 1.00 held", "C -1.69 8.47 1.00 held", "Ti -1.69 8.47 3.16 held", "C -3.81 8.05 3.16 held", "Ti -3.81 8.03 5.32", "C -1.70 8.46 5.30", "Ti -1.70 8.50 7.52", "C -2.12 -0.43 7.44", "Ti -2.12 -0.42 1.00 held", "C 0.00 0.00 1.00 held", "Ti 0.00 0.00 3.16 held", "C -2.12 -0.42 3.16 held", "Ti -2.12 -0.42 5.30", "C 0.00 0.00 5.30", "Ti 0.00 0.00 7.37", "C -0.39 2.08 7.43", "Ti -1.27 6.36 1.00 held", "C -3.39 5.93 1.00 held", "Ti -3.39 5.93 3.16 held", "C -1.27 6.36 3.16 held", "Ti -1.28 6.36 5.34", "C -3.39 5.93 5.31", "Ti -3.40 5.92 7.57", "C -3.85 8.10 7.44", "O -2.34 1.79 9.54", "P -1.80 2.92 10.41", "O -3.03 3.64 11.11", "O -0.94 3.96 9.65", "C -0.82 2.20 11.73", "C -1.52 1.07 12.50", "C -0.56 0.37 13.46", "C -1.21 -0.76 14.26", "H 0.38 4.45 10.52", "H -0.50 3.00 12.41", "H 0.08 1.82 11.23", "H -1.91 0.32 11.78", "H -2.39 1.47 13.05", "H -0.14 1.12 14.16", "H 0.29 -0.03 12.88", "H -0.47 -1.28 14.89", "H -2.02 -0.39 14.91", "H -1.65 -1.52 13.58", "O -1.82 8.35 9.58", "P -2.79 7.44 10.38", "O -3.30 6.24 9.59", "O -4.00 8.34 10.87", "C -1.89 6.93 11.84", "C -2.68 6.26 12.96", "C -1.74 5.67 14.02", "C -2.44 4.84 15.09", "H -4.86 8.11 10.36", "H -1.35 7.81 12.22", "H -1.12 6.24 11.44", "H -3.30 5.45 12.55", "H -3.36 6.99 13.43", "H -1.16 6.49 14.49", "H -0.99 5.04 13.50", "H -1.72 4.44 15.82", "H -3.18 5.44 15.64", "H -2.98 3.99 14.64"]}, "run_times": ["rev-vdW-DF2 relaxation of a molecule in VASP, with the learned potential PET-MAD-S choosing the steps, 4 runs (19 atoms): 325 to 1,616 s each on 32 vCPUs (AMD EPYC).", "single points of a molecule in VASP, in rev-vdW-DF2, optB88-vdW, BEEF-vdW (19 atoms): 177 s on 32 vCPUs (Intel Xeon).", "single points of a molecule in VASP, in r²SCAN+rVV10 (19 atoms): 283 s on 32 vCPUs (AMD EPYC).", "rev-vdW-DF2 relaxation of a molecule in VASP, with the learned potential PET-MAD-S choosing the steps (2 atoms): 160 s on 8 vCPUs (AMD EPYC).", "single points of a molecule in VASP, in rev-vdW-DF2, optB88-vdW, BEEF-vdW (2 atoms): 206 s on 8 vCPUs (AMD EPYC).", "single points of a molecule in VASP, in r²SCAN+rVV10 (2 atoms): 183 s on 8 vCPUs (AMD EPYC).", "search over packings with the learned potential PET-MAD-S and D3, 12 runs (64 to 92 atoms): 314 to 842 s each on 32 vCPUs (AMD EPYC, Intel Xeon).", "rev-vdW-DF2 relaxation in VASP, with the learned potential PET-MAD-S choosing the steps, 10 runs (56 to 92 atoms): 1,211 to 2,778 s each on 32 vCPUs (AMD EPYC, Intel Xeon).", "rev-vdW-DF2 relaxation in VASP, with the learned potential PET-MAD-S choosing the steps, 8 runs (24 to 42 atoms): 836 to 1,648 s each on 16 vCPUs (AMD EPYC).", "single points in VASP, in rev-vdW-DF2, optB88-vdW, BEEF-vdW, 4 runs (56 to 92 atoms): 1,403 to 2,392 s each on 32 vCPUs (AMD EPYC).", "single points in VASP, in rev-vdW-DF2, optB88-vdW, BEEF-vdW, 4 runs (24 to 42 atoms): 1,176 to 2,737 s each on 16 vCPUs (AMD EPYC).", "single points in VASP, in r²SCAN+rVV10, 6 runs (24 to 92 atoms): 1,993 to 5,754 s each on 32 vCPUs (AMD EPYC).", "single points in VASP, in rev-vdW-DF2, with spin, 2 runs (76 to 92 atoms): 600 to 1,355 s each on 32 vCPUs (AMD EPYC).", "search over packings with the learned potential PET-MAD-S and D3, 6 runs (36 to 42 atoms): 137 to 616 s each on 16 vCPUs (AMD EPYC, Intel Xeon).", "single points in VASP, in rev-vdW-DF2, with spin (42 atoms): 1,209 s on 16 vCPUs (AMD EPYC)."]}